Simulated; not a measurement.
{"material": "P4₂/mnm TaO₂(100) on P4₂/nmc HfO₂(100)", "family": "metals on semiconductors and insulators", "design": {"substrate": "HfO2 P4_2/nmc", "film": "TaO2", "fit": 1}, "method": "One abrupt interface between two stoichiometric slabs in vacuum, at 0 K, with the film strained to the substrate. Indices are on the axes of each space group's standard setting. Each crystal was relaxed beforehand in r²SCAN+rVV10 in VASP. The learned potential PET-MAD ranked its faces and endings, and with D3 chose the arrangement, and but for magnetic metals and some other magnets set the film's thinning and inner displacements and each slab's far face, which DFT holds as they are. r²SCAN+rVV10 in our DFT code (PAW, 480 eV, dipole correction) relaxed up to 6 Å on each side of the interface, and the same atoms of each slab alone, for up to three pairs of endings. The values are those of the pair with the highest work of separation less the cost of its two cuts, which is the potential's less what the bare slabs gain in DFT. That pair's bare film is then compared, by its shape, with a table, made once beforehand, of the substrates that this library's calculations relaxed for the same cut of its face. Here the most like of them lies clearly above the lowest in a cell that tiles this one, of those with no more paired anions. So the film is also started from that lowest slab, strained to fit, and relaxed and run in the same way as the search's. It ends 0.09 J/m² lower, so the work of separation, the film's bare levels and the dipole are that film's. Band edges are those of the unstrained bulk crystals in HSE06, plus any spin–orbit shift, lined up by the atoms' potentials in each slab's middle, and followed to the interface along any field there. The spin–orbit shifts of HfO₂ are from r²SCAN in VASP.", "check_against_measurements": {"summary": "The barriers were compared with published measurements on 249 pairs, whatever face was measured and with a pair's two barriers related by its measured gap, and were 0.45 eV off for electrons and 0.53 for holes (root mean square), with the largest misses on wide gaps. Their differences between two substrates under one metal beat predicting none, though for electrons only narrowly without the gaps of over 5 eV, but those between two metals on one substrate didn't: they were 0.44 eV off against 0.38, though 70% of those measured at 0.2 eV or more had the right sign. The works were compared with those of 62 pairs, mostly from liquid drops on ceramics or glass and then raised by 28% (the median by which the solid metals' calculated surface energies exceed their liquids' measured surface tensions), and were 0.76 J/m² too high on average, most of all on nitrides, SiC and diamond, and their differences were worse than predicting none (1.04 against 0.54 J/m²). The dipole is unchecked. Where two metals' barriers were calculated to differ by 0.65 eV or more, the measured difference was typically a third of that, so a ranking of metals is the calculation's, and may not hold in real contacts. The 25 electron barriers that were calculated at 0.6 eV or less, with 1.5 eV or more for holes, were 0.5 eV too low on average. About a fifth of the library was added after this comparison: most of its magnets, ordered alloys and semimetals, every crystal of over 24 atoms, and those with Pr, Nd or a noble gas. Eleven electron barriers with those metals, seven of them Cr's, were then 0.77 eV off, or 0.43 without Cr on BN, which was 2.2 eV too low. Three more were stopped unfinished.", "properties": {"electron barrier": {"bar": "missed, with an error in a change of substrate of 0.63 eV, against a bar of 0.40 and 1.31 for predicting no change", "least_change_taken_as_resolved": "0.65 eV"}, "hole barrier": {"bar": "missed, with an error in a change of substrate of 0.80 eV, against a bar of 0.40 and 1.71 for predicting no change", "least_change_taken_as_resolved": "0.8 eV"}}, "failed": {"a barrier's change between two metals on one substrate": "an error of 0.44 eV, against a bar of 0.40 and 0.38 for predicting no change", "work of separation": "an error in a change of 1.04 J/m², against a bar of 0.45 and 0.54 for predicting no change"}}, "known_limit": "Against measurements of liquid metals on crystals with a gap, this method's works of separation did worse than predicting no change. They are those of ideal, clean faces, and can be many times the measured ones, above all on diamond, SiC and nitrides.", "warnings": ["Nothing tests how far the two crystals would react in time, or whether this interface could be grown. Other faces, endings or oxygen contents can give very different values."], "caution": "Some of these results are doubtful; see the notes after them.", "substrate": {"formula": "HfO2", "space_group": "P4_2/nmc", "lattice_lengths_A": [3.564, 3.564, 5.152], "face": "(100)", "cells_in_the_ending": 1, "outer_planes_before_relaxing": "HfO₂, HfO₂ at 1.8 Å", "on_the_relaxed_bare_face": "each element's outermost atom lies at a depth of 0.0 Å for O and 0.3 Å for Hf", "hse06_gap_eV": 6.3, "r2scan_rvv10_gap_without_spin_orbit_coupling_eV": 5.16, "spin_orbit_coupling_included": true, "bare_ionisation_energy_eV": 7.19, "bare_electron_affinity_eV": 0.88}, "film": {"formula": "TaO2", "space_group": "P4_2/mnm", "lattice_lengths_A": [4.948, 4.948, 2.853], "face": "(100)", "cells_in_the_ending": 1, "outer_planes_before_relaxing": "O, Ta at 1.1 Å, O at 2.1 Å, O at 2.5 Å", "on_the_relaxed_bare_face": "each element's outermost atom lies at a depth of 0.0 Å for O and 1.4 Å for Ta", "note": "The lattice lengths are the unstrained crystal's, and the bare levels the strained film's.", "bare_work_function_eV": 4.51}, "fit": "5 cells of TaO₂(100) on 4 of HfO₂(100), with [010] along [001], in 73.5 Å² and 207 atoms; the film is strained by +4.1% and −0.1% in the plane and −3.0% along its normal", "values": {"electron_barrier_eV": 1.17, "hole_barrier_eV": 5.13, "work_of_separation_J_per_m2": 1.44, "shortest_distance_across_A": 1.87, "interface_dipole_eV": 2.46}, "standard_errors": {}, "definitions": {"electron_barrier_eV": "The substrate's conduction edge less the Fermi level.", "hole_barrier_eV": "The Fermi level less the substrate's valence edge.", "work_of_separation_J_per_m2": "The energy to part the interface into two relaxed slabs, with the film still strained.", "shortest_distance_across_A": "The shortest distance between an atom of the substrate and one of the film.", "interface_dipole_eV": "How far joining raises the film's levels against the substrate's, from where a common vacuum level puts them."}, "search": ["the learned potential PET-MAD, with D3's dispersion, relaxed 32 placings, and has a work of separation of 1.65 J/m² for this one, against its own bare slabs", "HfO₂ ends, before relaxing and in one cell of its face, in HfO₂, HfO₂ at 1.8 Å", "TaO₂ ends, before relaxing and in one cell of its face, in O, Ta at 1.1 Å, O at 2.1 Å, O at 2.5 Å"], "other_endings": [], "bonding": "shortest distance across 1.87 Å (Ta–O, the film's atom first); contacts within 1.17 times their covalent radii and 0.7 Å of both atoms' shortest: Ta–O 4.1 per nm² at 1.87–2.28 Å, O–Hf 5.4 per nm² at 2.02–2.16 Å", "structure": {"cell_A": [[0.0, 5.152, 0.0], [-14.257, 0.0, 0.0], [0.0, 0.0, 44.8]], "symbols": "Hf O O Hf O O Hf O O Hf O O Hf O O Hf O O Hf O O Hf O O Hf O O Hf O O Hf O O Hf O O Hf O O Hf O O Hf O O Hf O O Hf O O Hf O O Hf O O Hf O O Hf O O Hf O O Hf O O Hf O O Hf O O Hf O O Hf O O Hf O O Hf O O Hf O O Hf O O Hf O O Hf O O Hf O O Hf O O Hf O O Hf O O Hf O O Hf O O Hf O O Hf O O Hf O O Hf O O Hf O O O Ta O O Ta O O Ta O O Ta O O Ta O O Ta O O Ta O O Ta O O Ta O O Ta O O Ta O O Ta O O Ta O O Ta O O Ta O O Ta O O Ta O O Ta O O Ta O O Ta O O Ta O O Ta O O Ta O O Ta O O Ta O", "substrate_atoms": 132, "positions_from_the_learned_potential_A": [[-10.69, 2.05, 6.9], [-8.91, 0.91, 6.56], [-8.91, 3.34, 6.62], [-8.91, 4.68, 8.16], [-10.69, 0.69, 8.41], [-10.69, 3.31, 8.46], [-10.69, 2.52, 10.39], [-8.91, 1.57, 10.38], [-8.91, 4.14, 10.22], [-8.91, 0.0, 12.06], [-10.69, 1.04, 12.06], [-10.69, 3.61, 12.06], [-10.69, 2.58, 13.84], [-8.91, 1.54, 13.84], [-8.91, 4.11, 13.84], [-8.91, 0.0, 15.63], [-10.69, 1.04, 15.63], [-10.69, 3.61, 15.63], [-10.69, 2.58, 17.41], [-8.91, 1.54, 17.41], [-8.91, 4.11, 17.41], [-8.91, 0.0, 19.19], [-10.69, 1.04, 19.19], [-10.69, 3.61, 19.19], [-10.77, 2.48, 20.86], [-8.94, 1.69, 20.73], [-8.63, 4.25, 21.09], [-8.97, 4.86, 23.02], [-10.63, 0.94, 22.65], [-10.63, 3.56, 22.64], [-10.74, 2.3, 24.3], [-9.07, 1.02, 24.67], [-9.03, 3.55, 24.6], [-7.13, 2.05, 6.9], [-5.35, 0.91, 6.56], [-5.35, 3.34, 6.62], [-5.35, 4.68, 8.16], [-7.13, 0.69, 8.41], [-7.13, 3.31, 8.46], [-7.13, 2.52, 10.39], [-5.35, 1.57, 10.38], [-5.35, 4.14, 10.22], [-5.35, 0.0, 12.06], [-7.13, 1.04, 12.06], [-7.13, 3.61, 12.06], [-7.13, 2.58, 13.84], [-5.35, 1.54, 13.84], [-5.35, 4.11, 13.84], [-5.35, 0.0, 15.63], [-7.13, 1.04, 15.63], [-7.13, 3.61, 15.63], [-7.13, 2.58, 17.41], [-5.35, 1.54, 17.41], [-5.35, 4.11, 17.41], [-5.35, 0.0, 19.19], [-7.13, 1.04, 19.19], [-7.13, 3.61, 19.19], [-7.23, 2.62, 20.94], [-5.39, 1.56, 21.13], [-5.22, 4.1, 21.06], [-5.59, 0.16, 22.67], [-7.41, 1.16, 22.72], [-6.91, 3.75, 23.1], [-7.46, 2.25, 24.57], [-5.51, 1.47, 24.37], [-4.01, 2.97, 26.21], [-3.56, 2.05, 6.9], [-1.78, 0.91, 6.56], [-1.78, 3.34, 6.62], [-1.78, 4.68, 8.16], [-3.56, 0.69, 8.41], [-3.57, 3.31, 8.46], [-3.56, 2.52, 10.39], [-1.78, 1.57, 10.38], [-1.78, 4.14, 10.22], [-1.78, 0.0, 12.06], [-3.56, 1.04, 12.06], [-3.56, 3.61, 12.06], [-3.56, 2.58, 13.84], [-1.78, 1.54, 13.84], [-1.78, 4.11, 13.84], [-1.78, 0.0, 15.63], [-3.56, 1.04, 15.63], [-3.56, 3.61, 15.63], [-3.56, 2.58, 17.41], [-1.78, 1.54, 17.41], [-1.78, 4.11, 17.41], [-1.78, 0.0, 19.19], [-3.56, 1.04, 19.19], [-3.56, 3.61, 19.19], [-3.55, 2.61, 20.97], [-1.8, 1.44, 21.08], [-1.85, 4.02, 20.94], [-1.71, 5.09, 22.64], [-3.58, 0.74, 22.86], [-3.2, 3.36, 23.06], [-3.54, 2.01, 24.53], [-1.54, 1.34, 24.66], [-0.77, 3.97, 25.5], [-0.0, 2.05, 6.9], [-12.48, 0.91, 6.56], [-12.48, 3.34, 6.62], [-12.47, 4.68, 8.16], [-14.26, 0.69, 8.41], [-0.0, 3.31, 8.46], [-14.25, 2.52, 10.39], [-12.47, 1.57, 10.38], [-12.48, 4.14, 10.22], [-12.47, 0.0, 12.06], [0.0, 1.04, 12.06], [0.0, 3.61, 12.06], [0.0, 2.58, 13.84], [-12.47, 1.54, 13.84], [-12.47, 4.11, 13.84], [-12.47, 0.0, 15.63], [0.0, 1.04, 15.63], [0.0, 3.61, 15.63], [0.0, 2.58, 17.41], [-12.47, 1.54, 17.41], [-12.47, 4.11, 17.41], [-12.47, 0.0, 19.19], [0.0, 1.04, 19.19], [0.0, 3.61, 19.19], [-14.22, 2.52, 20.92], [-12.49, 1.41, 20.96], [-12.55, 3.98, 20.98], [-12.44, 4.98, 22.82], [-14.21, 1.04, 22.72], [-0.15, 3.62, 22.8], [-13.99, 2.42, 24.42], [-12.42, 1.15, 24.42], [-12.35, 3.68, 24.44], [-8.04, 1.13, 38.24], [-6.62, 1.46, 36.97], [-8.05, 2.69, 36.18], [-6.63, 5.12, 35.78], [-8.05, 4.05, 34.64], [-6.63, 2.91, 33.65], [-8.05, 0.39, 33.36], [-6.62, 1.46, 32.25], [-8.06, 2.53, 31.21], [-6.77, 5.06, 31.12], [-7.96, 4.0, 29.8], [-6.55, 2.7, 28.93], [-8.34, 0.04, 28.16], [-6.55, 0.94, 28.02], [-7.74, 2.02, 26.65], [-10.9, 1.13, 38.24], [-9.47, 1.46, 36.97], [-10.9, 2.69, 36.18], [-9.48, 5.12, 35.78], [-10.9, 4.05, 34.64], [-9.48, 2.91, 33.65], [-10.9, 0.39, 33.36], [-9.47, 1.46, 32.25], [-10.9, 2.59, 31.2], [-9.49, 5.14, 30.78], [-10.99, 4.01, 29.81], [-9.48, 2.8, 28.85], [-10.83, 0.12, 28.13], [-9.48, 1.48, 27.5], [-11.03, 2.04, 26.44], [-13.75, 1.13, 38.24], [-12.32, 1.46, 36.97], [-13.75, 2.69, 36.18], [-12.33, 5.12, 35.78], [-13.75, 4.05, 34.64], [-12.33, 2.91, 33.65], [-13.75, 0.39, 33.36], [-12.33, 1.46, 32.25], [-13.73, 2.59, 31.24], [-12.3, 0.01, 30.91], [-13.62, 4.02, 29.77], [-12.34, 2.7, 28.82], [-13.93, 5.02, 27.99], [-12.48, 1.2, 27.68], [-14.0, 1.68, 26.44], [-2.34, 1.13, 38.24], [-0.91, 1.46, 36.97], [-2.34, 2.69, 36.18], [-0.92, 5.12, 35.78], [-2.35, 4.05, 34.64], [-0.92, 2.91, 33.65], [-2.35, 0.39, 33.36], [-0.92, 1.46, 32.25], [-2.38, 2.54, 31.21], [-0.89, 5.13, 30.75], [-2.27, 3.95, 29.86], [-0.95, 2.97, 29.04], [-2.27, 5.1, 28.1], [-1.17, 0.29, 26.48], [-3.18, 0.37, 25.93], [-5.19, 1.13, 38.24], [-3.77, 1.46, 36.97], [-5.19, 2.69, 36.18], [-3.78, 5.12, 35.78], [-5.2, 4.05, 34.64], [-3.78, 2.91, 33.65], [-5.2, 0.39, 33.36], [-3.77, 1.46, 32.25], [-5.2, 2.51, 31.23], [-3.71, 5.02, 30.97], [-5.37, 4.07, 29.98], [-3.83, 3.28, 28.85], [-4.8, 0.56, 28.79], [-4.12, 4.49, 27.24], [-5.88, 4.94, 26.58]], "relaxed_positions_A": [[-10.69, 2.05, 6.9], [-8.91, 0.91, 6.56], [-8.91, 3.34, 6.62], [-8.91, 4.68, 8.16], [-10.69, 0.69, 8.41], [-10.69, 3.31, 8.46], [-10.69, 2.52, 10.39], [-8.91, 1.57, 10.38], [-8.91, 4.14, 10.22], [-8.91, 0.0, 12.06], [-10.69, 1.04, 12.06], [-10.69, 3.61, 12.06], [-10.69, 2.58, 13.84], [-8.91, 1.54, 13.84], [-8.91, 4.11, 13.84], [-8.91, 0.0, 15.63], [-10.69, 1.04, 15.63], [-10.69, 3.61, 15.63], [-10.69, 2.58, 17.41], [-8.91, 1.54, 17.41], [-8.91, 4.11, 17.41], [-8.91, 0.0, 19.19], [-10.69, 1.04, 19.19], [-10.69, 3.61, 19.19], [-10.77, 2.49, 20.89], [-8.93, 1.74, 20.7], [-8.65, 4.27, 21.05], [-8.97, 4.89, 22.99], [-10.67, 0.96, 22.61], [-10.65, 3.58, 22.63], [-10.76, 2.33, 24.32], [-9.07, 1.03, 24.59], [-9.0, 3.58, 24.52], [-7.13, 2.05, 6.9], [-5.35, 0.91, 6.56], [-5.35, 3.34, 6.62], [-5.35, 4.68, 8.16], [-7.13, 0.69, 8.41], [-7.13, 3.31, 8.46], [-7.13, 2.52, 10.39], [-5.35, 1.57, 10.38], [-5.35, 4.14, 10.22], [-5.35, 0.0, 12.06], [-7.13, 1.04, 12.06], [-7.13, 3.61, 12.06], [-7.13, 2.58, 13.84], [-5.35, 1.54, 13.84], [-5.35, 4.11, 13.84], [-5.35, 0.0, 15.63], [-7.13, 1.04, 15.63], [-7.13, 3.61, 15.63], [-7.13, 2.58, 17.41], [-5.35, 1.54, 17.41], [-5.35, 4.11, 17.41], [-5.35, 0.0, 19.19], [-7.13, 1.04, 19.19], [-7.13, 3.61, 19.19], [-7.2, 2.67, 21.0], [-5.37, 1.6, 21.1], [-5.28, 4.15, 21.01], [-5.55, 0.21, 22.64], [-7.41, 1.18, 22.67], [-6.9, 3.75, 23.06], [-7.48, 2.26, 24.58], [-5.54, 1.47, 24.34], [-4.2, 3.03, 26.17], [-3.56, 2.05, 6.9], [-1.78, 0.91, 6.56], [-1.78, 3.34, 6.62], [-1.78, 4.68, 8.16], [-3.56, 0.69, 8.41], [-3.57, 3.31, 8.46], [-3.56, 2.52, 10.39], [-1.78, 1.57, 10.38], [-1.78, 4.14, 10.22], [-1.78, 0.0, 12.06], [-3.56, 1.04, 12.06], [-3.56, 3.61, 12.06], [-3.56, 2.58, 13.84], [-1.78, 1.54, 13.84], [-1.78, 4.11, 13.84], [-1.78, 0.0, 15.63], [-3.56, 1.04, 15.63], [-3.56, 3.61, 15.63], [-3.56, 2.58, 17.41], [-1.78, 1.54, 17.41], [-1.78, 4.11, 17.41], [-1.78, 0.0, 19.19], [-3.56, 1.04, 19.19], [-3.56, 3.61, 19.19], [-3.49, 2.64, 21.03], [-1.8, 1.58, 20.94], [-1.88, 4.17, 21.02], [-1.7, 4.95, 22.97], [-3.56, 0.77, 22.82], [-3.31, 3.38, 23.05], [-3.61, 2.04, 24.56], [-1.62, 1.42, 24.52], [-1.09, 4.1, 25.0], [-0.0, 2.05, 6.9], [-12.48, 0.91, 6.56], [-12.48, 3.34, 6.62], [-12.47, 4.68, 8.16], [-14.26, 0.69, 8.41], [-0.0, 3.31, 8.46], [-14.25, 2.52, 10.39], [-12.47, 1.57, 10.38], [-12.48, 4.14, 10.22], [-12.47, 0.0, 12.06], [0.0, 1.04, 12.06], [0.0, 3.61, 12.06], [0.0, 2.58, 13.84], [-12.47, 1.54, 13.84], [-12.47, 4.11, 13.84], [-12.47, 0.0, 15.63], [0.0, 1.04, 15.63], [0.0, 3.61, 15.63], [0.0, 2.58, 17.41], [-12.47, 1.54, 17.41], [-12.47, 4.11, 17.41], [-12.47, 0.0, 19.19], [0.0, 1.04, 19.19], [0.0, 3.61, 19.19], [-14.25, 2.52, 20.93], [-12.51, 1.47, 20.9], [-12.52, 4.04, 20.96], [-12.45, 4.96, 22.84], [-14.22, 0.94, 22.71], [-0.11, 3.52, 22.74], [-14.02, 2.38, 24.44], [-12.42, 1.14, 24.46], [-12.41, 3.68, 24.42], [-8.23, 1.23, 38.29], [-6.8, 1.55, 37.02], [-8.23, 2.78, 36.23], [-6.81, 5.22, 35.83], [-8.24, 4.15, 34.69], [-6.81, 3.01, 33.7], [-8.24, 0.49, 33.41], [-6.81, 1.55, 32.3], [-8.23, 2.62, 31.23], [-6.89, 5.18, 31.13], [-8.1, 4.12, 29.89], [-6.72, 2.77, 28.93], [-8.48, 0.25, 28.32], [-6.69, 1.04, 28.05], [-7.9, 2.07, 26.63], [-11.08, 1.23, 38.29], [-9.65, 1.55, 37.02], [-11.08, 2.78, 36.23], [-9.66, 5.22, 35.83], [-11.09, 4.15, 34.69], [-9.66, 3.01, 33.7], [-11.09, 0.49, 33.41], [-9.66, 1.55, 32.3], [-11.1, 2.65, 31.24], [-9.68, 5.21, 30.88], [-11.24, 4.13, 29.86], [-9.67, 3.02, 28.89], [-11.03, 0.4, 28.2], [-9.63, 1.73, 27.58], [-10.79, 2.39, 26.34], [-13.93, 1.23, 38.29], [-12.51, 1.55, 37.02], [-13.93, 2.78, 36.23], [-12.52, 5.22, 35.83], [-13.94, 4.15, 34.69], [-12.52, 3.01, 33.7], [-13.94, 0.49, 33.41], [-12.51, 1.55, 32.3], [-13.91, 2.67, 31.36], [-12.45, 0.08, 31.02], [-13.8, 4.19, 29.74], [-12.51, 2.75, 28.84], [-14.17, 4.67, 27.65], [-12.89, 1.06, 28.05], [-14.24, 1.72, 26.49], [-2.53, 1.23, 38.29], [-1.1, 1.55, 37.02], [-2.53, 2.78, 36.23], [-1.11, 5.22, 35.83], [-2.53, 4.15, 34.69], [-1.11, 3.01, 33.7], [-2.53, 0.49, 33.41], [-1.11, 1.55, 32.3], [-2.59, 2.63, 31.26], [-1.12, 5.21, 30.87], [-2.37, 4.02, 29.9], [-1.12, 2.9, 29.14], [-2.38, 5.11, 28.04], [-1.25, 0.24, 26.44], [-3.27, 0.41, 25.88], [-5.38, 1.23, 38.29], [-3.95, 1.55, 37.02], [-5.38, 2.78, 36.23], [-3.96, 5.22, 35.83], [-5.38, 4.15, 34.69], [-3.96, 3.01, 33.7], [-5.38, 0.49, 33.41], [-3.96, 1.55, 32.3], [-5.37, 2.59, 31.25], [-3.91, 5.11, 31.05], [-5.52, 4.14, 30.03], [-3.98, 3.38, 28.84], [-4.95, 0.58, 28.78], [-4.23, 4.56, 27.24], [-5.97, 5.15, 26.59]], "largest_force_eV_per_A": 0.044}, "notes_on_the_results": {"warnings": ["The joined cell has rearranged, moving an atom of O in HfO₂ by 2.3 Å and an atom of O in TaO₂ by 2.7 Å, and another search could end elsewhere.", "The crystals have begun to react or mix, and the values include that. These atoms have lost at least half of their shortest bonds to their own crystal, and are bonded to the other: 1 O of HfO₂ (from Hf to Ta) and 1 O of TaO₂ (from Ta to Hf).", "The joined cell is the search's own, and wasn't started again from the lower bare film, so it may not be the lowest. A lower one would have a higher work, and could have another line-up and dipole.", "The comparison with measurements had each search's own bare slabs and joined cell, so it doesn't test a work that is found this way."]}, "run_times": ["structure search with the learned potential PET-MAD and D3 (207 atoms): 570 s on 16 vCPUs (AMD EPYC).", "r²SCAN+rVV10 potentials and edges of a bulk crystal in our DFT code (6 atoms): 4 s on 16 vCPUs (AMD EPYC).", "HSE06 band edges of a bulk crystal in our DFT code (6 atoms): 7 s on 16 vCPUs (AMD EPYC).", "r²SCAN+rVV10 relaxation of a slab in our DFT code, 3 runs (75 to 207 atoms): 146 to 2,801 s each on 16 vCPUs (AMD EPYC).", "r²SCAN+rVV10 single point of a slab in our DFT code, 3 runs (75 to 207 atoms): 38 to 535 s each on 16 vCPUs (AMD EPYC).", "r²SCAN+rVV10 relaxation of the film that starts from the table's slab in our DFT code (75 atoms): 909 s on 16 vCPUs (Intel Xeon).", "r²SCAN+rVV10 single point of the film that starts from the table's slab in our DFT code (75 atoms): 63 s on 16 vCPUs (Intel Xeon).", "HSE06 band edges of HfO₂, at listed points and over the zone, in our DFT code (6 atoms): 7 s on 16 vCPUs (AMD EPYC)."]}